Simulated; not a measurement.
{"formula": "Bi2Ge3S6", "space_group": "C2/m", "property": "band gap", "method": {"name": "HSE06, without phonons or spin–orbit coupling, but for the values that name the coupling", "program": "dft", "known_error": "In our tests on 56 compounds of Tl, Pb or Bi, HSE06 without spin–orbit coupling missed the measured gap by 0.5 eV on average, and was usually too wide."}, "notes": ["The change that spin–orbit coupling makes to the gap is from HSE06 made self-consistent with it.", "The gap with the coupling is the one to compare with measurement.", "In our tests on 16 gaps under 4 eV, HSE06 with the coupling was 0.2 eV narrower than measured on average, and it can be 1 eV narrower in an ionic crystal.", "Coordinates of k are in the reciprocal axes of the conventional cell.", "The remaining notes are on the crystal's structure and ground state.", "The ground state's two gaps alone don't show whether spin–orbit coupling has inverted the bands."], "caution": "Some of these results are doubtful; see the notes after them.", "values": {"band_gap_eV": 0.82, "gap_type": "direct", "valence_top_at": "zone-boundary point k = (1, 0, 0)", "conduction_bottom_at": "zone-boundary point k = (1, 0, 0)", "least_direct_gap_eV": 0.82, "band_gap_with_spin_orbit_eV": 0.37, "least_direct_gap_with_spin_orbit_eV": 0.37}, "structure": {"cell": {"a": 13.635, "b": 3.889, "c": 20.091, "beta": 91.48}, "sites": [["Bi", "4i", 0.1112, 0, 0.3773], ["Bi", "4i", 0.3577, 0, 0.0502], ["Ge", "4i", 0.0734, 0, 0.1273], ["Ge", "4i", 0.2113, 0, 0.7411], ["Ge", "4i", 0.3851, 0, 0.4411], ["S", "2a", 0, 0, 0], ["S", "2c", 0, 0, 0.5], ["S", "4i", 0.1702, 0, 0.2505], ["S", "4i", 0.2244, 0, 0.6186], ["S", "4i", 0.2635, 0, 0.9087], ["S", "4i", 0.4813, 0, 0.343], ["S", "4i", 0.4697, 0, 0.1617]], "relaxed_in": "r²SCAN", "starting_structure": "a guess, made by putting other elements into another crystal's structure, and relaxing or resizing it with learned potentials"}, "ground_state": {"method": "r²SCAN", "program": "dft", "energy_above_hull_meV_per_atom": 99, "band_gap_eV": 0.56, "band_gap_with_spin_orbit_eV": 0.13, "magnetic_order": "none"}, "notes_on_the_results": {"notes": ["In so narrow a gap the coupling may have inverted the bands, which this calculation doesn't check."]}, "run_times": {"this_property": ["HSE06 single point with band energies, 2 runs (22 atoms, bands at 3 k-points): 51 s (40 k-points) and 75 s (20 k-points) on 32 vCPUs (AMD EPYC).", "HSE06 single point with band energies (22 atoms, 15 k-points, bands at 5 k-points): 33 s on 16 vCPUs (AMD EPYC).", "HSE06+SOC single point (22 atoms, 20 k-points): 4.5 min on 32 vCPUs (AMD EPYC).", "HSE06+SOC single point with band energies (22 atoms, 20 k-points, bands at 5 k-points): 6.8 min on 16 vCPUs (AMD EPYC).", "Together these used 5.5 vCPU-hours."]}}